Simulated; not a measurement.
{"formula": "Y2Au3In", "space_group": "Fmmm", "property": "orbital make-up of the electronic states", "method": {"name": "r²SCAN, with Löwdin's projections of the states", "program": "our DFT code", "known_error": "In our tests on 61 crystals, our DFT code and VASP agreed within 0.05 eV on a centre and 1 point on a share nine times in ten, but another choice of orbitals often changes a share by 10 to 60% of itself, and typically moves a centre by 0.1 eV, or by 0.3 for an early metal's d and 0.7 for a metal's p."}, "notes": ["Our DFT code projects the states on free atoms' orbitals, made orthogonal by Löwdin's method, and our own script averages over energy, so counts and shares are approximate.", "A shell's centre is the mean energy of the middle 80% of its filled states, over all its element's atoms, and its marks are the means around their 10% and 90% points. Its count includes its share of the bonds, so a formally empty shell has one too.", "Energies are from the Fermi level, and states are counted down to −12 eV, or −17 for Y 4d, In 5s and In 5p. A shell may have gaps between its marks, so its centre is a mean and needn't be a level. Weight in a distant band can pull a mark far out, and the centre too.", "Densities of states are of both spins, and are converged to about 5%, except beside narrow peaks and in dips. Those at the Fermi level are averaged over about 0.1 eV, so beside a steep edge they take in its tail.", "The rest of the states lies in shells that aren't named, such as most elements' outer s, or in no orbital, as between the atoms. Most metals' empty p shells aren't projected on, so their neighbours' counts and shares take in part of that weight.", "The d shell of Y is wide enough to take in part of the neighbours' states, so its weight in the filled states and at the Fermi level can be too high.", "These states are calculated without spin–orbit coupling, which would split Au 5d and In 5p."], "values": {"filled_shells": {"Y 4d": {"electrons_per_atom": 2.1, "centre_eV": -2.52, "lower_mark_eV": -6.1, "upper_mark_eV": -0.2}, "Au 5d": {"electrons_per_atom": 9.6, "centre_eV": -4.7, "lower_mark_eV": -5.9, "upper_mark_eV": -3.4}, "In 5s": {"electrons_per_atom": 1.3, "centre_eV": -6.06, "lower_mark_eV": -8.0, "upper_mark_eV": -1.9}, "In 5p": {"electrons_per_atom": 2.6, "centre_eV": -2.6, "lower_mark_eV": -5.9, "upper_mark_eV": -0.3}}, "states_at_the_fermi_level_per_eV_per_atom": 0.49, "mean_states_per_eV_per_atom_in_ranges_from_the_fermi_level": {"−1.5 to 0 eV": 0.5, "−0.3 to 0 eV": 0.64, "0 to 0.3 eV": 0.4, "0 to 1.5 eV": 0.55}, "shares_at_the_fermi_level_percent": {"Y 4d": 48, "In 5p": 21, "Au 5d": 7, "In 5s": 1, "the rest": 23}, "states_at_the_fermi_level_per_eV_per_atom_of_its_element": {"Y 4d": 0.7, "Au 5d": 0.066, "In 5s": 0.04, "In 5p": 0.61}}, "structure": {"cell": {"a": 6.82, "b": 9.461, "c": 16.415}, "sites": [["Y", "8f", 0.25, 0.25, 0.25], ["Y", "8g", 0.2421, 0, 0], ["Au", "8i", 0, 0, 0.168], ["Au", "16m", 0, 0.2476, 0.4163], ["In", "8i", 0, 0, 0.334]], "relaxed_in": "r²SCAN", "starting_structure": "a guess, made by putting other elements into a known structure and scaling its cell"}, "ground_state": {"method": "r²SCAN", "program": "our DFT code", "energy_above_hull_meV_per_atom": 92, "magnetic_order": "none"}, "notes_on_the_results": {"notes": ["Within 1.5 eV of the Fermi level the density of states, per eV and atom and averaged over about 0.1 eV, is highest (0.70) at +0.95 eV. Within 1.5 eV of the Fermi level it is lowest (0.29) at the lower end of that range."]}, "run_times": {"this_property": ["Our DFT code, r²SCAN single point with density of states (12 atoms, 7×7×7 k-mesh, 13×13×13 k-mesh for the density of states): 73 s on 16 vCPUs (Intel Xeon)."]}}